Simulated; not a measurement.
{"series": "The (111) films of Mo (bcc), with F on the upper face", "what_changes": "the thickness", "about": "These values are gathered from the members' own records, and the series may have further members that aren't given here. A pair of members is compared in the methods that have both. The methods disagree on it if two put it in opposite orders, each by more than any stated margin, and it's otherwise too close to tell if one is within that margin. Signs are counted likewise. A percentage is null where the mean size is within the margin. Agreement between methods doesn't show that they're right.", "quantities": [{"quantity": "the ballistic conductance per area along [10-1], in 1/(fΩ m²)", "methods_and_checks": ["Plane-wave DFT in VASP, for perfect, free-standing cuts through the crystal, relaxed in r²SCAN, and scaled to each other method's lattice. The cover has one atom in each repeat of the bare film, or 5.8 per nm². It's perfectly ordered, so it changes the bands but scatters nothing. Its atoms lie 4.5 Å apart, in rows that are 3.9 Å apart and run at 60° to [10-1] and 30° to [1-21]. Sizes are nominal. The ballistic conductance counts the open channels at 300 K, and isn't a resistivity. It hasn't been checked against measurements."], "members": [{"member": "0.73 nm, of Mo8F", "r²SCAN": 0.587, "PBEsol": 0.588, "RPBE": 0.591}, {"member": "1.18 nm, of Mo13F", "r²SCAN": 0.396, "PBEsol": 0.44, "RPBE": 0.413}], "agreement": {"margin": 0.03, "all methods": {"on_each_member's_sign": {"agree": 2, "disagree": 0}, "on_each_pair's_order": {"agree": 1, "disagree": 0}}, "PBEsol against r²SCAN": {"on_each_member's_sign": {"agree": 2, "disagree": 0}, "on_each_pair's_order": {"agree": 1, "disagree": 0}, "mean_difference": 0.0225, "mean_absolute_difference_as_percent_of_the_mean_size": 4.6, "mean_absolute_difference_in_changes_between_members_as_percent_of_their_mean_size": 22.5}, "RPBE against r²SCAN": {"on_each_member's_sign": {"agree": 2, "disagree": 0}, "on_each_pair's_order": {"agree": 1, "disagree": 0}, "mean_difference": 0.0105, "mean_absolute_difference_as_percent_of_the_mean_size": 2.1, "mean_absolute_difference_in_changes_between_members_as_percent_of_their_mean_size": 6.8}}}, {"quantity": "the ballistic conductance per area along [1-21], in 1/(fΩ m²)", "methods_and_checks": ["Plane-wave DFT in VASP, for perfect, free-standing cuts through the crystal, relaxed in r²SCAN, and scaled to each other method's lattice. The cover has one atom in each repeat of the bare film, or 5.8 per nm². It's perfectly ordered, so it changes the bands but scatters nothing. Its atoms lie 4.5 Å apart, in rows that are 3.9 Å apart and run at 60° to [10-1] and 30° to [1-21]. Sizes are nominal. The ballistic conductance counts the open channels at 300 K, and isn't a resistivity. It hasn't been checked against measurements."], "members": [{"member": "0.73 nm, of Mo8F", "r²SCAN": 0.601, "PBEsol": 0.611, "RPBE": 0.608}, {"member": "1.18 nm, of Mo13F", "r²SCAN": 0.434, "PBEsol": 0.464, "RPBE": 0.443}], "agreement": {"margin": 0.04, "all methods": {"on_each_member's_sign": {"agree": 2, "disagree": 0}, "on_each_pair's_order": {"agree": 1, "disagree": 0}}, "PBEsol against r²SCAN": {"on_each_member's_sign": {"agree": 2, "disagree": 0}, "on_each_pair's_order": {"agree": 1, "disagree": 0}, "mean_difference": 0.02, "mean_absolute_difference_as_percent_of_the_mean_size": 3.9, "mean_absolute_difference_in_changes_between_members_as_percent_of_their_mean_size": 12.0}, "RPBE against r²SCAN": {"on_each_member's_sign": {"agree": 2, "disagree": 0}, "on_each_pair's_order": {"agree": 1, "disagree": 0}, "mean_difference": 0.008, "mean_absolute_difference_as_percent_of_the_mean_size": 1.5, "mean_absolute_difference_in_changes_between_members_as_percent_of_their_mean_size": 1.2}}}, {"quantity": "the adsorption energy over half a molecule, in eV", "methods_and_checks": ["Plane-wave DFT in VASP, for perfect, free-standing cuts through the crystal, relaxed in r²SCAN, and scaled to each other method's lattice. The cover has one atom in each repeat of the bare film, or 5.8 per nm². It's perfectly ordered, so it changes the bands but scatters nothing. Its atoms lie 4.5 Å apart, in rows that are 3.9 Å apart and run at 60° to [10-1] and 30° to [1-21]. Sizes are nominal. The ballistic conductance counts the open channels at 300 K, and isn't a resistivity. It hasn't been checked against measurements."], "members": [{"member": "0.73 nm, of Mo8F", "r²SCAN": -4.54, "PBEsol": -4.29, "RPBE": -4.04}, {"member": "1.18 nm, of Mo13F", "r²SCAN": -4.45, "PBEsol": -4.19, "RPBE": -3.95}], "agreement": {"margin": 0.03, "all methods": {"on_each_member's_sign": {"agree": 2, "disagree": 0}, "on_each_pair's_order": {"agree": 1, "disagree": 0}}, "PBEsol against r²SCAN": {"on_each_member's_sign": {"agree": 2, "disagree": 0}, "on_each_pair's_order": {"agree": 1, "disagree": 0}, "mean_difference": 0.255, "mean_absolute_difference_as_percent_of_the_mean_size": 5.7, "mean_absolute_difference_in_changes_between_members_as_percent_of_their_mean_size": 11.1}, "RPBE against r²SCAN": {"on_each_member's_sign": {"agree": 2, "disagree": 0}, "on_each_pair's_order": {"agree": 1, "disagree": 0}, "mean_difference": 0.5, "mean_absolute_difference_as_percent_of_the_mean_size": 11.1, "mean_absolute_difference_in_changes_between_members_as_percent_of_their_mean_size": 0.0}}}]}